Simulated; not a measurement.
{"formula": "TiTa4Se8", "space_group": "P6_3/mmc", "property": "magnetic ground state among collinear orders", "method": {"name": "r²SCAN", "program": "dft", "known_error": "On metals with no moment on V to Ni or in an f shell in our tests, it told rightly whether a magnet has a net moment or is an antiferromagnet in 4 of 7, gave moments to 7 of 18 that have no magnetic order, and made weak magnets' moments several times too large. Its competing phases and elements may have used any of our builds. Put on one zero, their energies agreed within 0.13 meV per atom in nine of ten, but about one magnetic run in fifty ended in another state."}, "notes": ["The moments are spins alone, and a site's is that within a sphere whose radius is about 0.4 of its atom's shortest bond.", "A label such as Ta1 counts that element's sites, in the structure's order.", "The values with spin–orbit coupling rest on a further run, with no atom moved and the spins started along c. All the others leave it out.", "The polarisation is averaged over about 0.1 eV.", "Without a U, r²SCAN can turn an insulating sulfide or selenide with moments into a metal, as r²SCAN did GaV₄S₈ in our tests, though most such metals had no gap in HSE06 either.", "r²SCAN can give a metal moments that are too large, or that the real one lacks, and can choose the wrong order."], "caution": "Some of these results are doubtful; see the notes after them.", "structure": {"cell": {"a": 6.927, "c": 13.1}, "sites": [["Ti", "2a", 0, 0, 0], ["Ta", "2b", 0, 0, 0.25], ["Ta", "6h", 0.4927, 0.9854, 0.25], ["Se", "4f", "1/3", "2/3", 0.1194], ["Se", "12k", 0.1683, 0.3366, 0.6238]], "relaxed_in": "r²SCAN", "starting_structure": "a guess, made by putting other elements into another crystal's structure, and relaxing or resizing it with learned potentials"}, "values": {"magnetic_order": "ferromagnetic", "kind_of_order_is_decided_in_this_method": false, "net_moment_μB_per_formula_unit": 0.8, "magnetisation_T": 0.034, "site_moments_μB": {"Ti": 0.78, "Ta1": -0.03}, "spin_polarisation_at_fermi_level_percent": 9, "with_spin_orbit": {"sizes_of_spin_moments_μB": {"Ti": 0.8}, "net_spin_moment_μB_per_formula_unit": 0.9}, "without_it_on_the_same_k_points": {"sizes_of_spin_moments_μB": {"Ti": 0.79}, "net_spin_moment_μB_per_formula_unit": 0.86}, "list_of_orders_from_another_structure_or_filling": [{"order": "spins opposed in none of the Ti–Ti pairs at 6.55 Å and 2/3 at 6.93 Å", "energy_meV_per_magnetic_atom": -1.2}, {"order": "parallel spins", "energy_meV_per_magnetic_atom": 0}, {"order": "spins opposed in all of the Ti–Ti pairs at 6.55 Å and none at 6.93 Å", "energy_meV_per_magnetic_atom": 2.7}, {"order": "spins opposed in all of the Ti–Ti pairs at 6.55 Å and 2/3 at 6.93 Å", "energy_meV_per_magnetic_atom": 4.1}]}, "ground_state": {"method": "r²SCAN", "program": "dft", "energy_above_hull_meV_per_atom": 0}, "notes_on_the_results": {"notes": ["By their coarse meshes of k-points, the list's energies can be several meV off.", "The runs in the list of orders had another structure, spin state or filling of the orbitals than the ground state, so their energies don't measure the coupling of its spins.", "The magnetic order is undecided, since the lowest states are too close to rank with confidence. One of them has opposed spins and no net moment, and the values are for another.", "This is the lowest state found from 15 collinear starts. The list's distances and energies, per Ti, are from rougher runs with fewer k-points, on one structure close to the final one. With the two compared states relaxed and with the full k-points, the best other state lies 1.0 meV per Ti higher. The list leaves out further states, from +14.7 up.", "Parallel spins gain 78 meV per Ti on leaving the crystal's symmetry, under which the electrons share a degenerate level's orbitals equally. That comes from filling some of those orbitals rather than others, together with the distortion, and mostly from the filling if the atoms hardly move.", "A distortion to a lower symmetry shifts atoms by up to 0.02 Å, which is averaged out in the structure that is given."]}}